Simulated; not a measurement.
{"formula": "LaRhGa2", "space_group": "Cmcm", "property": "plasma frequency and Fermi velocity", "method": {"name": "r²SCAN", "program": "The DFT code and BoltzTraP2 26.3.1", "known_error": "In our tests on 28 metals, its plasma frequencies missed the measured ones by 13% in the median and were mostly too high, most of all in the magnets Fe and FeSn, at 1.7 and 2.6 times the measured."}, "notes": ["BoltzTraP2 interpolated the bands from 1540 irreducible k-points. The sums over the Fermi surface are at 300 K, without spin–orbit coupling. The plasma frequency is Drude's, unscreened. All electrons are taken to have one mean free path λ, which isn't calculated. Correlations that make electrons heavier are left out."], "structure": {"cell": {"a": 4.255, "b": 10.371, "c": 7.281}, "sites": [["La", "4c", 0, 0.0621, 0.25], ["Rh", "4c", 0, 0.7923, 0.25], ["Ga", "8f", 0, 0.3404, 0.0544]], "relaxed_in": "r²SCAN", "starting_structure": "a guess, made by putting other elements into another crystal's structure, and relaxing or resizing it with learned potentials"}, "values": {"plasma_frequency_eV": 3.94, "rms_fermi_velocity_1e5_m_per_s": 4.89, "resistivity_times_mean_free_path_1e-16_ohm_m2": 16.3, "lowest_plasma_frequency_eV": 3.78, "highest_plasma_frequency_eV": 4.18, "resistivity_times_mean_free_path_along_best_axis_1e-16_ohm_m2": 14.5, "resistivity_times_mean_free_path_along_worst_axis_1e-16_ohm_m2": 17.7}, "ground_state": {"method": "r²SCAN", "program": "dft", "energy_above_hull_meV_per_atom": 56, "magnetic_order": "none"}, "notes_on_the_results": {"notes": ["The plasma frequency is 4.18 eV along c, 3.86 along a and 3.78 along b, with a root mean square of 3.94. On their own k-mesh, these sums have 0.50 states per eV and atom at the Fermi level.", "The resistivity times λ is 14.5 × 10⁻¹⁶ Ω m² along c, 17.3 along b and 17.7 along a, with a harmonic mean of 16.3."]}, "run_times": {"this_property": ["r²SCAN single point with band energies (8 atoms, 288 k-points, bands at 102 k-points): 33 s on 4 vCPUs (Intel Xeon).", "r²SCAN single point with band energies, 6 runs (8 atoms, 288 k-points): from 9 s (bands at 228 k-points) to 66 s (bands at 1,540 k-points) on 16 vCPUs, summing to 2.1 min.", "BoltzTraP2, band interpolation and Boltzmann transport, 4 runs (8 atoms, 5 bands): from 5 s (102 irreducible k-points) to 14 s (1,540 irreducible k-points) on 4 vCPUs, summing to 31 s.", "Together these used 38 vCPU-minutes."]}}